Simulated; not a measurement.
{"material": "amorphous Si₅₇Sc₂₄La₁₉ oxynitride with 27% N", "family": "silicate, aluminate and oxynitride glasses", "design": {"Al": 0, "Mg": 0, "Sr": 0, "La": 19, "Y": 0, "Sc": 24, "Ta": 0, "Ti": 0, "nitrogen": 27}, "nominal_atomic_percent": {"Si": 22.16, "Sc": 9.33, "La": 7.38, "O": 44.62, "N": 16.5}, "method": "One small cell of this glass, which a learned potential quenched from the melt. r²SCAN in the DFT code relaxed the atoms without spin, in a cell whose volume the potential had set, and HSE06 was run on the result. A gap lies between a cell's highest filled and lowest empty levels at Γ, so tail and defect states count. The formation energy is from the elements' crystals and O₂ and N₂ molecules, with no correction. The quench is many orders of magnitude faster than any real melt's, and the glass has no hydrogen or pores, so a deposited film may be denser or lighter. This composition may crystallise, unmix or lose nitrogen when it is really melted.", "check_against_measurements": "None of these values has been checked against measurements.", "atoms_in_the_cell": {"La": 6, "N": 14, "O": 36, "Sc": 8, "Si": 18}, "shows_crystalline_order": false, "formation_energy_ev_per_atom": -2.723, "r2scan_gap_ev": 3.19, "hse06_gap_ev": 4.651, "relaxation": {"converged": true, "steps": 7, "energy_change_ev": -0.133, "largest_force_left_ev_per_angstrom": 0.062}, "structure_from_the_learned_potential": {"cubic_cell_side_angstrom": 10.282, "positions_angstrom": {"La": [[1.875, 2.28, 7.295], [8.16, 2.342, 8.866], [8.891, 10.281, 2.668], [6.318, 7.327, 1.891], [5.472, 4.942, 8.445], [5.836, 9.754, 5.674]], "N": [[2.964, 3.876, 9.048], [1.128, 7.721, 1.783], [10.136, 1.111, 4.775], [1.992, 0.004, 3.133], [1.594, 7.357, 6.134], [7.504, 4.557, 2.138], [5.706, 9.536, 0.483], [8.165, 6.133, 4.46], [1.762, 3.002, 4.395], [6.583, 3.75, 4.588], [7.539, 1.16, 5.813], [4.824, 2.136, 5.477], [7.664, 4.871, 9.578], [3.789, 4.891, 5.304]], "O": [[4.34, 3.601, 3.058], [4.825, 1.16, 2.391], [5.665, 7.206, 4.657], [3.607, 1.338, 8.997], [7.756, 8.286, 5.785], [9.67, 5.775, 1.042], [9.721, 6.358, 7.137], [0.009, 8.924, 4.236], [3.668, 7.067, 2.735], [1.939, 10.14, 5.878], [6.823, 6.214, 7.006], [6.58, 3.153, 7.364], [2.138, 9.166, 8.261], [9.296, 3.731, 4.207], [8.144, 10.185, 9.431], [2.946, 9.487, 0.73], [5.78, 9.625, 8.154], [9.649, 10.0, 7.061], [9.64, 2.385, 7.042], [0.044, 2.083, 2.474], [9.414, 3.274, 0.354], [1.749, 5.713, 3.696], [0.386, 10.152, 0.93], [6.513, 9.481, 3.029], [1.338, 4.727, 6.321], [9.822, 7.81, 9.699], [5.193, 3.081, 0.131], [4.029, 6.365, 9.584], [1.514, 6.028, 8.701], [2.692, 2.354, 1.009], [7.006, 7.687, 9.572], [3.889, 8.489, 6.23], [7.183, 1.338, 1.619], [0.605, 1.385, 9.044], [2.26, 5.409, 1.0], [8.613, 8.073, 1.783]], "Sc": [[8.341, 6.551, 8.616], [10.253, 9.719, 8.98], [3.666, 6.935, 4.806], [3.927, 9.664, 9.371], [3.053, 1.879, 2.977], [6.001, 3.026, 1.998], [0.719, 2.033, 0.621], [9.605, 7.458, 5.335]], "Si": [[8.537, 4.621, 0.744], [1.04, 10.153, 4.503], [2.349, 8.753, 6.712], [2.696, 5.44, 9.688], [9.184, 1.04, 6.215], [9.889, 7.388, 1.007], [6.495, 2.5, 5.86], [1.69, 9.384, 1.696], [3.668, 2.647, 9.976], [7.934, 4.58, 3.834], [7.015, 6.823, 5.499], [2.224, 6.467, 2.243], [1.053, 6.126, 7.162], [0.155, 2.612, 3.988], [6.758, 9.297, 9.434], [2.156, 4.565, 4.859], [5.971, 0.202, 1.829], [4.806, 3.664, 4.643]]}}, "structure_relaxed_by_dft": {"cubic_cell_side_angstrom": 10.282, "positions_angstrom": {"La": [[1.854, 2.263, 7.311], [8.255, 2.37, 8.805], [8.889, 10.271, 2.685], [6.284, 7.387, 1.737], [5.446, 4.876, 8.423], [5.824, 9.763, 5.653]], "N": [[2.897, 3.849, 9.094], [1.114, 7.732, 1.776], [10.149, 1.071, 4.722], [2.014, 10.262, 3.117], [1.594, 7.365, 6.166], [7.522, 4.535, 2.154], [5.722, 9.581, 0.472], [8.189, 6.121, 4.489], [1.764, 3.01, 4.386], [6.587, 3.756, 4.605], [7.557, 1.142, 5.768], [4.835, 2.127, 5.467], [7.636, 4.915, 9.599], [3.796, 4.886, 5.311]], "O": [[4.352, 3.593, 3.062], [4.832, 1.146, 2.438], [5.668, 7.197, 4.687], [3.609, 1.347, 9.018], [7.772, 8.263, 5.837], [9.663, 5.79, 1.045], [9.724, 6.337, 7.16], [0.027, 8.87, 4.233], [3.646, 7.081, 2.743], [1.952, 10.125, 5.847], [6.791, 6.194, 7.006], [6.605, 3.11, 7.355], [2.149, 9.231, 8.251], [9.29, 3.696, 4.223], [8.143, 10.227, 9.395], [2.967, 9.445, 0.716], [5.764, 9.652, 8.143], [9.678, 10.014, 7.043], [9.696, 2.395, 6.94], [0.035, 2.094, 2.448], [9.412, 3.309, 0.339], [1.741, 5.744, 3.74], [0.405, 10.153, 0.901], [6.502, 9.457, 3.013], [1.352, 4.73, 6.345], [9.792, 7.817, 9.682], [5.154, 3.089, 0.161], [4.047, 6.295, 9.633], [1.531, 6.049, 8.729], [2.689, 2.305, 1.053], [6.994, 7.737, 9.564], [3.897, 8.492, 6.252], [7.187, 1.348, 1.671], [0.501, 1.417, 9.049], [2.243, 5.396, 1.046], [8.608, 8.093, 1.757]], "Sc": [[8.28, 6.563, 8.585], [10.233, 9.716, 8.965], [3.695, 6.93, 4.813], [3.923, 9.684, 9.359], [3.084, 1.86, 3.002], [6.0, 3.037, 2.001], [0.713, 2.065, 0.615], [9.615, 7.448, 5.373]], "Si": [[8.528, 4.645, 0.751], [1.052, 10.107, 4.477], [2.359, 8.762, 6.717], [2.679, 5.429, 9.731], [9.201, 1.03, 6.162], [9.877, 7.396, 0.987], [6.508, 2.481, 5.846], [1.7, 9.386, 1.67], [3.639, 2.638, 10.016], [7.943, 4.573, 3.85], [7.029, 6.812, 5.51], [2.199, 6.478, 2.271], [1.056, 6.131, 7.192], [0.162, 2.601, 3.969], [6.76, 9.351, 9.405], [2.157, 4.569, 4.875], [5.979, 0.217, 1.84], [4.816, 3.664, 4.644]]}}, "run_times": ["a learned potential's quench at 7 K/ps in LAMMPS, 4 melts to a run, 4 runs (399 to 401 atoms): 4,302 to 4,698 s each on 4 vCPUs (AMD EPYC).", "a learned potential's quench of 6 small cells in LAMMPS (80 atoms): 259 s on 4 vCPUs (AMD EPYC).", "r²SCAN relaxation, 6 runs (80 to 82 atoms): 36 to 110 s each on 16 vCPUs (AMD EPYC, Intel Xeon).", "r²SCAN single point, 6 runs (80 to 82 atoms): 6 to 15 s each on 16 vCPUs (AMD EPYC, Intel Xeon).", "HSE06 single point, 6 runs (80 to 82 atoms): 20 to 42 s each on 16 vCPUs (AMD EPYC, Intel Xeon)."]}